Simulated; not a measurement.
{"series": "Pairs of Ta on a site of Zr with a defect between the sites in monoclinic ZrO2, at the charge -1", "what_changes": "the partner", "about": "These values are gathered from the members' own records, and the series may have further members that aren't given here. A pair of members is compared in the methods that have both. The methods disagree on it if two put it in opposite orders, each by more than any stated margin, and it's otherwise too close to tell if one is within that margin. Signs are counted likewise. A percentage is null where the mean size is within the margin. Agreement between methods doesn't show that they're right.", "quantities": [{"quantity": "the relaxation volume with the Fermi level tied to the valence band's edge, in Å³", "methods_and_checks": ["Plane-wave PAW DFT, from supercells' stresses, with each method on its own lattice. Against measurements, and as a share of their mean size, HSE06 missed the volumes of 12 dopants in Si, Ge, GaAs and diamond by 20% on average, the pressure shifts of 16 levels in Si, Ge, GaAs and InP by 19%, and the traceless dipoles of 6 defects in Si and diamond by 26%, with every clear sign right. Most of those levels' shifts are largely the band's own. No other host was checked, and so no oxide or nitride."], "members": [{"member": "an interstitial H", "HSE06": -0.5, "DD-r²SCAN": 0.8, "r²SCAN": 0.3}, {"member": "an interstitial O", "HSE06": -3.6, "DD-r²SCAN": -2.9, "r²SCAN": -2.5}], "agreement": {"margin": 0.7, "all methods": {"on_each_member's_sign": {"agree": 1, "disagree": 0, "too_close_to_tell": 1}, "on_each_pair's_order": {"agree": 1, "disagree": 0}}, "DD-r²SCAN against HSE06": {"on_each_member's_sign": {"agree": 1, "disagree": 0, "too_close_to_tell": 1}, "on_each_pair's_order": {"agree": 1, "disagree": 0}, "mean_difference": 1.0, "mean_absolute_difference_as_percent_of_the_mean_size": 48.8, "mean_absolute_difference_in_changes_between_members_as_percent_of_their_mean_size": 19.4}, "r²SCAN against HSE06": {"on_each_member's_sign": {"agree": 1, "disagree": 0, "too_close_to_tell": 1}, "on_each_pair's_order": {"agree": 1, "disagree": 0}, "mean_difference": 0.95, "mean_absolute_difference_as_percent_of_the_mean_size": 46.3, "mean_absolute_difference_in_changes_between_members_as_percent_of_their_mean_size": 9.7}}}]}